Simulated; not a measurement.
{"formula": "AlCr3VSe8", "space_group": "R3m", "property": "Bader charges", "method": {"name": "r²SCAN, with Bader's analysis of the density", "program": "our DFT code", "known_error": "In our tests on over 100 crystals, our DFT code's and VASP's mean charges of an element differed by 0.01 e in the median, and by about 0.3 e at most, in perchlorates, where our DFT code's match a calculation with all the electrons."}, "notes": ["Sites are numbered by element in the order of the structure's list, and are given only where an element's atoms differ by 0.05 e or more.", "A Bader charge is not an oxidation state: in a salt it's usually smaller, and in an alloy it also counts how the atoms share the space.", "Our own script averages the atoms' charges, and gives any maximum of the density on a bond between two like atoms of a non-metal or metalloid to those atoms.", "Electrons between the atoms, as in an electride, count as an atom's unless the density has a maximum there.", "The remaining notes are on the crystal's structure and ground state.", "Without a U, r²SCAN can turn an insulating sulfide or selenide with moments into a metal, as r²SCAN did GaV₄S₈ in our tests, though most such metals had no gap in HSE06 either.", "r²SCAN can give a metal moments that are too large, or that the real one lacks, and can choose the wrong order."], "caution": "The crystal's structure or ground state is in some doubt; see the notes after the results.", "values": {"mean_charges_e": {"Al": 2.2, "Cr": 1.25, "V": 1.42, "Se": -0.92}, "charges_of_unlike_sites_e": {"Se1": -0.74, "Se2": -1.12, "Se3": -1.1, "Se4": -0.74}, "mean_basin_volumes_Å3": {"Al": 6.7, "Cr": 10.6, "V": 10.3, "Se": 28.9}}, "structure": {"cell": {"a": 7.368, "c": 17.873}, "sites": [["Al", "3a", 0, 0, 0], ["Cr", "9b", 0.1578, 0.8422, 0.4587], ["V", "3a", 0, 0, 0.6047], ["Se", "3a", 0, 0, 0.3781], ["Se", "3a", 0, 0, 0.8659], ["Se", "9b", 0.1534, 0.8466, 0.7079], ["Se", "9b", 0.1687, 0.8313, 0.2037]], "relaxed_in": "r²SCAN", "starting_structure": "a guess, made by putting other elements into another crystal's structure, and relaxing or resizing it with learned potentials"}, "ground_state": {"method": "r²SCAN", "program": "our DFT code", "energy_above_hull_meV_per_atom": 18, "magnetic_order": "ferromagnetic"}, "notes_on_the_results": {"notes": ["The remaining notes are on the crystal's structure and ground state.", "The gap depends on the magnetic order: on the k-points of the final runs in r²SCAN, an order with opposed spins at +5.9 meV per Cr or V atom has a gap of about 0.5 eV, where the given order has none.", "The V ions lie on a symmetry axis and, by a rough count from the net moment, may have their d level partly filled, and no run started from a Jahn–Teller distortion that alternates from ion to ion. So r²SCAN could have missed a gap that needs such a distortion, or an order of the orbitals or charges.", "The ground state's Fermi level lies about 0.2 eV above a gap of about 0.3 eV, with 1 electron between them for every 13 atoms."]}, "run_times": {"this_property": ["Our DFT code, r²SCAN single point with Bader charges (13 atoms, 400 k-points, spin-polarised): 74 s on 16 vCPUs (AMD EPYC)."]}}